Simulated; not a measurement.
{"formula": "NH4OsCl6", "space_group": "P-1", "property": "Bader charges", "method": {"name": "r²SCAN+rVV10, with Bader's analysis of the density", "program": "our DFT code", "known_error": "In our tests on over 100 crystals, our DFT code's and VASP's mean charges of an element differed by 0.01 e in the median, and by about 0.3 e at most, in perchlorates, where our DFT code's match a calculation with all the electrons."}, "notes": ["A Bader charge is not an oxidation state: in a salt it's usually smaller, and in an alloy it also counts how the atoms share the space.", "Our own script averages the atoms' charges, and gives any maximum of the density on a bond between two like atoms of a non-metal or metalloid to those atoms.", "The values leave out spin–orbit coupling.", "The remaining notes are on the crystal's structure and ground state.", "Without a U, the gap in r²SCAN+rVV10 of a compound with moments on an open d shell can be several times too narrow.", "With spin–orbit coupling a gap in r²SCAN+rVV10 is usually too narrow, so it needn't be nearer the real one than the gap without.", "The magnetic orders were compared without spin–orbit coupling, which is strong on Os, and can change which is lowest.", "r²SCAN+rVV10 can choose the wrong magnetic order, or give one to a crystal that really has none."], "caution": "The crystal's structure or ground state is in some doubt; see the notes after the results.", "values": {"mean_charges_e": {"N": -1.13, "H": 0.49, "Os": 1.72, "Cl": -0.43}, "mean_basin_volumes_Å3": {"N": 14.8, "H": 3.0, "Os": 12.9, "Cl": 27.1}}, "structure": {"cell": {"a": 6.059, "b": 6.523, "c": 11.725, "alpha": 79.16, "beta": 88.99, "gamma": 63.13}, "sites": [["N", "2i", 0.0936, 0.5036, 0.7439], ["H", "2i", 0.0389, 0.582, 0.6577], ["H", "2i", 0.0432, 0.5306, 0.2176], ["H", "2i", 0.125, 0.6148, 0.7852], ["H", "2i", 0.2535, 0.3495, 0.7488], ["Os", "1a", 0, 0, 0], ["Os", "1f", 0.5, 0, 0.5], ["Cl", "2i", 0.089, 0.2008, 0.5364], ["Cl", "2i", 0.2055, 0.9109, 0.8344], ["Cl", "2i", 0.2132, 0.2026, 0.029], ["Cl", "2i", 0.309, 0.659, 0.1106], ["Cl", "2i", 0.3768, 0.931, 0.3318], ["Cl", "2i", 0.482, 0.3448, 0.396]], "relaxed_in": "r²SCAN+rVV10", "starting_structure": "a guess, made by putting other elements into another crystal's structure, and relaxing or resizing it with learned potentials"}, "ground_state": {"method": "r²SCAN+rVV10", "program": "our DFT code", "energy_above_hull_meV_per_atom": 0, "magnetic_order": "antiferromagnetic"}, "notes_on_the_results": {"notes": ["The remaining notes are on the crystal's structure and ground state.", "The crystal's relaxation began in space group C2/c with 24 atoms in the primitive cell, and didn't keep that symmetry.", "The ground state's band edges weren't searched for again with spin–orbit coupling, so its gap with that may be too wide."]}, "run_times": {"this_property": ["Our DFT code, r²SCAN+rVV10 single point with Bader charges (48 atoms, 64 k-points, spin-polarised): 2.4 min on 16 vCPUs (Intel Xeon)."]}}